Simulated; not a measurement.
{"formula": "MnRh4Al3", "space_group": "I4/mmm", "property": "magnetocrystalline anisotropy and orbital moments", "method": {"name": "r²SCAN with spin–orbit coupling, in the projected form, by second variation, summed by tetrahedra", "program": "dft", "known_error": "On 20 ferromagnetic metals in our tests, given their measured structures and orders, it had the measured easy direction for 16 and the anisotropy constant within a factor of two for 10, but another order can reverse its sign. r²SCAN has no unique form for spins that can tilt. On 60 random magnets with small cells, in the DFT code but with smearing, older PAW data and coarser k-meshes, the spin–orbit part in its multicollinear form, which we trust less, differed from the projected form's by a median of 21%, and had the other sign for 6. In the projected form, second variation came within 10% of self-consistent runs for 56 of the 58 of those that had both."}, "notes": ["The anisotropy is for 0 K, and includes the dipolar energy. We haven't tested the orbital moments against measurements.", "An element's sites are numbered as they come in the structure.", "The remaining notes are on the crystal's structure and ground state.", "r²SCAN can give a metal moments that are too large, or that the real one lacks, and can choose the wrong order."], "structure": {"cell": {"a": 4.226, "c": 12.001}, "sites": [["Mn", "2a", 0, 0, 0], ["Rh", "8g", 0, 0.5, 0.1276], ["Al", "2b", 0, 0, 0.5], ["Al", "4e", 0, 0, 0.2489]], "relaxed_in": "r²SCAN", "starting_structure": "a guess, made by putting other elements into another crystal's structure, and relaxing or resizing it with learned potentials"}, "values": {"anisotropy_constant_MJ_per_m3": -0.21, "anisotropy_energy_meV_per_magnetic_atom": -0.14, "easy_plane_at_right_angles_to": "c", "direction_is_clear_of_the_k_point_error": true, "field_that_turns_it_out_of_the_plane_T": 1.0, "spin_magnetisation_T": 0.5, "orbital_moments_μB": {"spins along c": {"Mn": 0.019, "Rh": 0.004}, "spins along a": {"Mn": 0.017, "Rh": 0.004}}}, "ground_state": {"method": "r²SCAN", "program": "dft", "energy_above_hull_meV_per_atom": 0, "magnetic_order": "ferromagnetic"}, "notes_on_the_results": {"notes": ["Spin–orbit coupling is added to the collinear state by second variation. In r²SCAN the spin moments within atomic spheres are Mn 3.91, Rh 0.22, Al1 −0.04 μB.", "The spins lie in the plane at right angles to c. Along c they cost 0.140 meV per magnetic atom more, so K = −0.210 MJ/m³, to within about 0.021 from the k-points and how they are summed.", "In meV per magnetic atom, the energy along a less that along c is made of −0.121 from spin–orbit coupling in second variation with smearing, +0.003 from removing the smearing and −0.022 from the dipolar fields between the atoms (without a sample's shape). Half the change in each element's spin–orbit energy is Mn +0.032, Rh −0.145, Al +0.003. That splits what two elements cause together equally between them, and would add up to the first part if second order were exact.", "Orbital moments are means over a site's atoms, projected on orthogonalised (Löwdin) atomic orbitals, in second variation, and positive where parallel to the atom's spin.", "As a magnet it has no easy axis, and so no magnetic hardness.", "The dipolar part is summed over the spin density of the run without spin–orbit coupling. It leaves out each atom's field on itself, taking an atom to be all the points that lie nearest to it.", "In its projected form, r²SCAN sees the spin density only along the direction that is being tested, so a tilt of the spins away from that direction has no exchange field.", "The finest k-mesh has 13,122 points. The directions' energies are summed on it by tetrahedra, which have no smearing but converge more slowly with the k-mesh. The density, the spin and orbital moments and the elements' shares have a Gaussian smearing of 0.1 eV. The PAW data and the cutoff, of 528 eV, are the defaults of the DFT code."]}, "run_times": {"this_property": ["r²SCAN single point (8 atoms, 486 k-points, spin-polarised): 19 s on 4 vCPUs (Intel Xeon).", "NumPy and SciPy, dipolar sum over the spin density: 5 s on 4 vCPUs (Intel Xeon).", "r²SCAN single point with force-theorem magnetic anisotropy, continued from the converged state, 2 runs (8 atoms, 486 k-points, spin-polarised): 4.2 min (3,888-point k-mesh for the non-self-consistent bands) and 6.2 min (13,122-point k-mesh for the non-self-consistent bands) on 4 vCPUs (Intel Xeon).", "Together these used 43 vCPU-minutes."]}}